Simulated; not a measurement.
{"title": "Electromigration barriers: the Al interstitial in RhAl", "crystal": {"formula": "RhAl", "structure": "CsCl type", "space group": "Pm-3m (221)", "r²SCAN conventional cell's edges in Å, and its angles": [2.978, 2.978, 2.978, 90.0, 90.0, 90.0]}, "method": "Plane-wave PAW DFT in our DFT code, in a periodic cell of 108 sites, at the perfect crystal's lattice at 0 K, with no spin–orbit coupling or zero-point energy. The learned potential PET-MAD proposed the starting structures, and gives none of the values. Structures and vibrations are r²SCAN's, without spin, with 0.25 eV of Gaussian smearing and k-points about 0.25 Å⁻¹ apart. Energies are single points on an interpolated mesh that is three times as fine, extrapolated from 0.15 eV of smearing to none, each with a search for lower electronic and magnetic states at 0.35 Å⁻¹. PBEsol and RPBE take those structures, scaled to their own volumes of the crystal. The smooth cutoff's middle is 450 eV in r²SCAN and 360 eV in the others. Each energy is corrected to zero pressure, by r²SCAN's stress and bulk modulus. The vibrations of form 2 were run separately, in 4 minutes on an H100, and aren't among its listed runs.", "lab_check": "This method missed its lab check. The main method differed from the measured values of 12 energies of vacancies' formation and migration by 12% on average; 5 elements' activation energies of self-diffusion by 3% on average; 5 elements' diffusion coefficients at high temperatures by a factor of 6.9 on average (all too low); 7 tracers' activation energies in compounds by 27% on average (5 too high); and 4 tracers' diffusion coefficients in compounds by a factor of 110 on average (all too low). Those are in Al, Co, Cu, Mo, MoSi2, Ni2Si, Ni3Al, NiAl, TiAl and W, and we found no firm value for Ru, Rh or Ir. Only the compounds' tracers were outside our limits. Compounds were taken as exactly stoichiometric, though a slight excess of one element can move their energies by more than these misses.", "our_tests": "In r²SCAN, in five or six crystals of high symmetry, cells of over twice the size moved 24 single defects' formation energies by 2% on average (0.13 eV at most), and 10 vacancies' barriers by 2% (0.08 eV). One of those cells' 9 searches for an interstitial missed its lowest form, by 0.2 eV. Denser k-points moved such energies by under 1% on average, and prefactors by up to threefold. A second search, on another potential, repeated 20 of 20 defects' barriers, and VASP's single points differed on 13 by under 1% on average (0.04 eV at most). A search can still miss a lower form or route. ", "about": "As this defect travels it carries 1 Al atom with it. A migration barrier is the highest saddle of the lowest route found on which the defect advances without end, over the lowest form that has the same atoms, which needn't lie on that route. How much it carries depends on its number too, so the activation energy adds its formation energy, with atoms taken from or given to the bulk. That is an effective energy at 300 °C, with the chemical potentials that the bulk's single defects set at the exact composition. Rates are from classical harmonic transition-state theory, with the forms in equilibrium with each other, and are poor for barriers under about 0.15 eV. All methods use r²SCAN's vibrations of all the free atoms, in which any mode under 1.0 THz counts as that, but for a saddle's unstable one. Diffusion is that of a walk on the listed hops. A hop with no prefactor of its own takes that of r²SCAN's limiting one, and a form with no vibrations of its own takes the entropy of r²SCAN's lowest. The walk's count of parallel paths can be threefold off. The temperatures stand for a working chip, an accelerated test and the hottest step in making its wiring, at zero pressure. The current's force isn't calculated here. Lengths are in Å, volumes in Å³, charges in e and moments in μB. Bader charges are rough, and are left out where the program found their basins unstable.", "search": {"about": "The potential tried the extra atom's hops, alone and in exchange with a neighbour. The defect could have at most two further misplaced atoms or empty sites, within about 5 Å. It sought no saddle over 7 eV. r²SCAN screened the likely hops by single points, and refined the lowest routes by climbing-image elastic bands.", "on the potential": {"forms": 2, "elastic bands": 298}, "in r²SCAN": {"single points": 11, "relaxations": 2, "elastic bands": 2}}, "effective formation energy of its lowest form, eV": {"r²SCAN": 7.95, "PBEsol": 7.79, "RPBE": 7.09, "spread": "0.85 eV, or 11% of their mean size"}, "supercell": [[8.9356, 8.9356, 0.0], [8.9356, 0.0, 8.9356], [8.9356, -8.9356, 0.0]], "perfect crystal, in r²SCAN": {"Al": {"mean Bader charge": 2.15, "mean Bader volume": 4.8}, "Rh": {"mean Bader charge": -2.15, "mean Bader volume": 21.7}}, "forms, with energies over each method's lowest": [{"form": 1, "energy, eV": {"r²SCAN": 0.0, "PBEsol": 0.0, "RPBE": 0.0}, "in r²SCAN": {"parts": [{"part": "Al interstitial", "neighbours": {"Rh": "2 at 2.21, 4 at 2.68", "Al": "1 at 2.22, 2 at 2.48"}}], "dumbbell": "Al and Al share Al's site, 2.22 Å apart along about ⟨01-1⟩.", "other atoms far off any site, with that distance": [["Al", 1.11]], "structure": {"elements, in order": "Al55Rh54", "positions": [[10.425, -7.2906, 1.4849], [4.5496, -1.4892, 1.4892], [4.5162, 1.5091, 1.5094], [13.3687, -7.4743, 4.4399], [13.3827, -4.4665, 1.487], [7.4671, -4.4665, 1.487], [7.4892, -1.4892, 1.4891], [7.4671, -1.4872, 4.4663], [7.4671, 1.4878, 1.4912], [7.4292, 1.4871, 4.4656], [16.2909, -7.3585, 7.3584], [7.398, 4.448, 1.469], [16.291, -4.5556, 4.5555], [16.3002, -1.4893, 1.4893], [10.4249, -4.4569, 1.4739], [10.425, -4.4687, 4.4686], [10.4249, -1.4893, 1.4891], [10.4249, -1.4741, 4.4567], [10.4249, -1.4851, 7.2903], [10.4249, 1.4782, 1.5043], [10.4249, 1.494, 4.4727], [10.4249, 1.426, 7.5094], [10.4248, 4.312, 1.4935], [10.4249, 4.5308, 4.4046], [19.3605, -4.4728, 7.4414], [10.4252, 6.6622, 2.2736], [19.3605, -1.4936, 4.6236], [13.3648, -4.4636, 4.4635], [13.3686, -4.4399, 7.4742], [13.3606, -1.4893, 1.4892], [13.3828, -1.4871, 4.4663], [13.4517, -1.5095, 7.4265], [13.3827, 1.4878, 1.4913], [13.4205, 1.487, 4.4656], [13.4945, 1.5769, 7.3585], [13.4517, 4.4479, 1.4689], [13.4944, 4.3798, 4.5556], [13.4205, 4.47, 7.4485], [13.4517, 7.4666, 4.4876], [22.3183, -1.4915, 7.4477], [16.3649, -4.4657, 7.4484], [16.3337, -1.4692, 4.4874], [16.4027, -1.4914, 7.4477], [16.3337, 1.5091, 1.5093], [16.4167, 1.4614, 4.4399], [16.4206, 1.485, 7.4505], [16.4206, 4.4719, 4.4635], [16.4167, 4.4957, 7.4741], [16.3336, 7.426, 7.4263], [19.3605, -1.5045, 7.4573], [19.3605, 1.4525, 4.431], [19.3605, 1.4901, 7.4454], [19.3605, 4.5046, 7.4831], [22.3004, 1.485, 7.4505], [1.4889, -0.7049, 0.7046], [2.9319, -2.8792, 0.0994], [3.3536, 0.1332, -0.1331], [2.9324, -0.0992, 2.8794], [3.0029, 3.006, -0.0144], [5.9354, -5.9492, -0.0048], [5.9668, -2.9791, -0.0007], [6.1035, -2.9821, 2.9818], [6.1033, 0.0035, -0.0037], [5.9669, 0.0005, 2.979], [5.9355, 0.0047, 5.9491], [5.9788, 2.9864, -0.0048], [5.9355, 2.9706, 2.9832], [5.9473, 5.9566, -0.0007], [8.9113, -5.9296, -0.0145], [8.9358, -5.9633, 2.9855], [8.9366, -2.9821, -0.0036], [8.9787, -2.9764, 2.9762], [8.9358, -2.9857, 5.963], [8.9785, -0.0022, 0.0021], [8.9366, 0.0035, 2.9819], [8.9113, 0.0143, 5.9294], [8.9358, 2.9846, -0.0072], [8.9114, 2.9508, 2.9928], [8.9439, 2.9785, 5.957], [8.9815, 6.0563, 0.0991], [8.5607, 5.8237, 3.1115], [11.914, -5.9632, 2.9856], [11.8951, -5.9571, 5.957], [11.9132, -2.9821, -0.0036], [11.8713, -2.9763, 2.9762], [11.914, -2.9857, 5.9631], [11.8711, -0.0022, 0.0021], [11.9132, 0.0034, 2.982], [11.9385, 0.0142, 5.9295], [11.914, 2.9847, -0.0071], [11.9384, 2.9508, 2.9928], [11.9059, 2.9785, 5.957], [12.2894, 5.8237, 3.1118], [11.9384, 5.9427, 5.9845], [14.8249, -5.9571, 5.957], [14.7464, -2.9821, 2.982], [14.8711, -2.9833, 5.9649], [14.7464, 0.0035, -0.0036], [14.883, 0.0006, 2.979], [14.9144, 0.0046, 5.949], [14.9142, 2.9706, 2.9832], [14.9605, 2.9785, 5.957], [14.9142, 5.9523, 5.9648], [17.8471, -2.9929, 5.9845], [17.9176, -0.0992, 2.8791], [17.8714, 0.0071, 5.9508], [17.8903, 2.9786, 5.957], [20.8496, 0.007, 5.9509], [-0.3753, 0.1331, -0.1336]]}}}, {"form": 2, "energy, eV": {"r²SCAN": 0.13, "PBEsol": 0.16, "RPBE": 0.15}, "in r²SCAN": {"parts": [{"part": "Al interstitial", "neighbours": {"Rh": "1 at 2.10, 2 at 2.39", "Al": "2 at 2.31, 4 at 2.75"}}], "dumbbell": "Al and Rh share Rh's site, 2.10 Å apart along about ⟨1-10⟩.", "other atoms far off any site, with that distance": [["Rh", 1.04]], "its vibrations' entropy over form 1's, with thermal expansion, in k": 0.5, "its share of these defects at 300 °C": 0.17}}], "hops, with energies likewise": [{"hop": 1, "from form": 2, "to form": 1, "moves": ["Al goes 1.03 Å along about ⟨101⟩", "Al goes 0.73 Å, from Al's site to off the sites"], "saddle, eV": {"r²SCAN": 0.28, "PBEsol": 0.27, "RPBE": 0.26}, "r²SCAN Vineyard prefactor from form 1, THz": 4.6}, {"hop": 2, "from form": 1, "to form": 1, "moves": ["Al goes 1.41 Å along about ⟨010⟩", "Al goes 1.01 Å, from Al's site to off the sites", "Al goes 1.01 Å, from off the sites to Al's site"], "saddle, eV": {"r²SCAN": 0.3, "PBEsol": 0.28, "RPBE": 0.26}, "r²SCAN Vineyard prefactor from form 1, THz": 3.7}], "directions": {"in any direction": {"the hops in one period of r²SCAN's route, each in some orientation and sense": [1, 1, 1, 1], "limiting hop": {"r²SCAN": 1, "PBEsol": 1, "RPBE": 2}, "migration barrier, eV": {"r²SCAN": 0.28, "PBEsol": 0.27, "RPBE": 0.26, "spread": "0.02 eV, or 8% of their mean size"}, "activation energy, with its formation, eV": {"r²SCAN": 8.23, "PBEsol": 8.07, "RPBE": 7.35, "spread": "0.88 eV, or 11% of their mean size"}, "r²SCAN migration volume": 0.3, "rates": {"r²SCAN unstable mode, i THz": 2.2, "r²SCAN Vineyard prefactor from form 1, in the fixed cell, THz": 4.6, "prefactor with thermal expansion, as used, THz": 5.3, "prefactor in a method with another limiting hop or lowest form, from r²SCAN's vibrations of those, with thermal expansion, as used, THz": {"RPBE": 4.8}, "log10 of the passages over one such saddle each way, per second, over the number of defects in the lowest form": {"100 °C": {"r²SCAN": 8.9, "PBEsol": 9.0, "RPBE": 9.2, "spread": 0.3}, "300 °C": {"r²SCAN": 10.2, "PBEsol": 10.3, "RPBE": 10.4, "spread": 0.2}, "400 °C": {"r²SCAN": 10.6, "PBEsol": 10.7, "RPBE": 10.7, "spread": 0.1}}}, "log10 of the defect's own diffusion coefficient at 300 °C, in cm²/s": {"r²SCAN": -4.8, "PBEsol": -4.7, "RPBE": -4.6}, "limiting saddle, in r²SCAN": {"moving atoms": [{"element": "Al", "off the straight line": 0.08, "neighbours": {"Rh": "1 at 2.12, 1 at 2.29, 1 at 2.48, 1 at 2.73", "Al": "1 at 2.22, 1 at 2.40, 1 at 2.56"}}, {"element": "Al", "off the straight line": 0.11, "neighbours": {"Rh": "1 at 2.21, 1 at 2.33, 1 at 2.49, 1 at 2.55, 1 at 2.64, 1 at 2.77", "Al": "1 at 2.22, 1 at 2.56, 1 at 2.64"}}], "structure": {"elements, in order": "Al55Rh54", "positions": [[10.4231, -7.4671, 1.4666], [4.519, -1.4954, 1.4959], [4.4987, 1.4947, 1.486], [13.3795, -7.4539, 4.4419], [13.3876, -4.4605, 1.4658], [7.441, -4.4641, 1.4827], [7.457, -1.4865, 1.4933], [7.4516, -1.4669, 4.4992], [7.4553, 1.4908, 1.4762], [7.4433, 1.5019, 4.3656], [16.1472, -6.9549, 6.8716], [7.4479, 4.4656, 1.4748], [16.3777, -4.4486, 4.4458], [16.4242, -1.4392, 1.4186], [10.3942, -4.4822, 1.4586], [10.4124, -4.4647, 4.4555], [10.3971, -1.477, 1.4781], [10.3985, -1.4658, 4.4773], [10.5366, -1.6059, 7.2945], [10.4134, 1.483, 1.4923], [10.4216, 1.4782, 4.4844], [10.4618, 1.4535, 7.4937], [10.4447, 4.4338, 1.4962], [10.455, 4.4895, 4.454], [19.3586, -4.4678, 7.463], [10.5928, 7.26, 1.7337], [19.3728, -1.4895, 4.4939], [13.3316, -4.3854, 4.3315], [13.3842, -4.4496, 7.4661], [13.3568, -1.5019, 1.497], [13.3922, -1.4782, 4.4546], [13.4408, -1.4886, 7.4427], [13.359, 1.4993, 1.5076], [13.3995, 1.4864, 4.4829], [13.4413, 1.4945, 7.4449], [13.4242, 4.4509, 1.4731], [13.4171, 4.4596, 4.5334], [13.4033, 4.4659, 7.459], [13.426, 7.4586, 4.4932], [22.3095, -1.4942, 7.4507], [16.3717, -4.3833, 7.4232], [16.3858, -1.4765, 4.4518], [16.3901, -1.4773, 7.438], [16.2822, 1.5993, 1.7754], [16.3866, 1.4792, 4.5009], [16.3928, 1.485, 7.4495], [16.3827, 4.4733, 4.4788], [16.386, 4.4505, 7.4599], [16.4015, 7.3447, 7.4786], [19.3463, -1.4839, 7.4515], [19.3538, 1.4837, 4.4594], [19.3442, 1.4859, 7.4412], [19.3634, 4.4431, 7.4426], [22.2814, 1.5067, 7.4253], [-1.0496, 0.6955, -0.3786], [2.9997, -2.9821, 0.011], [3.1988, 0.0177, 0.001], [3.0121, -0.0019, 2.9931], [2.9676, 2.9706, -0.0013], [5.9786, -6.016, -0.0364], [5.9681, -2.9905, 0.001], [5.9759, -2.973, 2.9925], [6.0307, -0.0046, 0.0006], [5.9696, -0.0011, 2.9872], [5.9472, 0.0276, 5.9891], [5.9591, 2.9859, -0.0059], [5.9505, 2.9943, 2.9242], [5.9423, 5.9598, 0.0035], [8.8412, -5.9799, -0.0518], [8.9449, -5.9373, 2.9848], [8.9321, -2.9578, 0.0011], [8.9275, -2.9728, 2.9792], [8.936, -2.9887, 5.9429], [8.9251, 0.0044, -0.0029], [8.9369, -0.0042, 2.9917], [8.8574, 0.0817, 6.0762], [8.9469, 2.9403, 0.0009], [8.941, 2.9803, 2.9689], [9.0375, 3.057, 5.8933], [8.9568, 5.8179, 0.0074], [8.9308, 5.9392, 2.992], [11.8968, -5.9598, 2.953], [11.8472, -5.953, 5.9365], [11.8902, -2.9833, -0.0027], [11.8724, -2.9589, 2.9468], [11.9407, -3.004, 5.9147], [11.8297, -0.0015, 0.0017], [11.8909, 0.0025, 2.9864], [11.9224, 0.0033, 5.9513], [11.9202, 2.9737, -0.0022], [11.9112, 2.9695, 2.9912], [11.9428, 2.974, 5.97], [11.9994, 5.8977, 3.0427], [11.9152, 5.9597, 5.9768], [14.6536, -5.7656, 5.7683], [14.8982, -2.9534, 2.9473], [14.8883, -2.9317, 5.9323], [14.6807, -0.0136, 0.0391], [14.8614, -0.0056, 2.9907], [14.8998, 0.0059, 5.9504], [14.8431, 3.0279, 3.0417], [14.9095, 2.9738, 5.98], [14.8946, 5.9559, 5.9682], [17.874, -2.9621, 5.9519], [17.8882, -0.0075, 2.9937], [17.879, -0.004, 5.9563], [17.8569, 2.9745, 5.9536], [20.845, 0.0033, 5.9588], [0.6345, -0.4819, 0.1256]]}}}}, "for reference, copper's vacancy, calculated alike": {"migration barrier, eV": {"r²SCAN": 0.81, "PBEsol": 0.82, "RPBE": 0.69}, "activation energy, with its formation, eV": {"r²SCAN": 1.96, "PBEsol": 2.07, "RPBE": 1.68}}, "doubts": ["Some of these results are doubtful; see the notes after them."], "notes_on_the_results": {"doubts": ["In crystals of this type an interstitial's barrier can depend strongly on the cell's size and shape."]}, "run_times": ["r²SCAN relaxation of the crystal, and its stresses in each functional, in our DFT code (2 atoms): 15 s on 16 vCPUs (AMD EPYC).", "r²SCAN relaxation in our DFT code (108 atoms): 12 s on 16 vCPUs (AMD EPYC).", "r²SCAN single point, with a search for lower electronic states, in our DFT code, 5 runs (108 to 109 atoms): 17 to 25 s each on one H200.", "PBEsol single point, with a search for lower electronic states, in our DFT code, 5 runs (108 to 109 atoms): 13 to 17 s each on one H200.", "RPBE single point, with a search for lower electronic states, in our DFT code, 5 runs (108 to 109 atoms): 12 to 19 s each on one H200.", "r²SCAN vibrations in our DFT code, 5 runs (108 to 109 atoms): 10 to 574 s each on one H200.", "search for forms and paths on a learned potential (109 atoms): 7,728 s on 16 vCPUs (AMD EPYC).", "r²SCAN single points on proposed structures in our DFT code, 2 runs (109 atoms): 15 to 20 s each on one H200.", "r²SCAN relaxation in our DFT code, 2 runs (109 atoms): 9 to 10 s each on one H200.", "r²SCAN climbing-image elastic band in our DFT code, 2 runs (109 atoms): 20 to 22 s each on one H200."]}